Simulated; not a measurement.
{"series": "Wet etching by H₃O⁺ (hydrolysis), with 4 further water molecules: SiF₃ bound to N", "what_changes": "the group that leaves", "about": "These values are gathered from the members' own records, and the series may have further members that aren't given here. A pair of members is compared in the methods that have both. The methods disagree on it if two put it in opposite orders, each by more than any stated margin, and it's otherwise too close to tell if one is within that margin. Signs are counted likewise. A percentage is null where the mean size is within the margin. Agreement between methods doesn't show that they're right.", "quantities": [{"quantity": "the free-energy barrier at 25 °C, in kJ/mol, as the largest rise from the separate reactants, their complex or an intermediate", "methods_and_checks": ["Each cluster is a free molecule, whose name gives the bond that breaks after a dash, or as atoms 1 and 2 of its SMILES, and one step's rate isn't a film's etch rate. The functionals' values are def2-TZVPD single points by PySCF 2.15.1, in SMD water unless another continuum is named, on B3LYP-D4's structures, which a learned potential proposed, and with B3LYP-D4's vibrations. Any CCSD(T) is Psi4 1.11's DLPNO, with MP2's correction to the basis limit and ωB97M-V's solvation. The separate reactants are the cluster alone, and the etchant with its waters, each at 1 mol/L but for water, which is pure. Every method's barrier is along the path whose top is the lowest found by ωB97M-V, though it may start from a minimum beside that path, and every method's highest free energy is on that same path, which needn't be the lowest by the other methods. These calculations missed their check against measurements. ωB97M-V's barriers are 13 kJ/mol (17%) off on average for molecules in water, and order 49 of 53 clearly different pairs rightly, but its differences are about as far off as the measured ones are large. Against films' etch rates it's 27 kJ/mol (30%) off for Si, Ge and their compounds, and 44 (54%) too low for metals' oxides. It orders only 24 of 35 clear pairs of films rightly, and wrongly makes nitride faster than silica in dilute HF, and Ge slower than Si in H₂O₂.", "H₃O⁺ has to stay beside the bond, and one of its own few waters attacks, so its barrier is probably higher than in a bath. ", "Water's own path also runs in such a bath, so a barrier above water's doesn't mean that this etchant slows the step."], "members": [{"member": "SiF₃–NHSiH₃", "note": "Associative.", "ωB97M-V": 38.3, "PBE0-D3(BJ)": 41.2, "r²SCAN-D4": 37.0, "LC-ωPBE-D3(BJ)": 39.3, "ωB97M-V in C-PCM": 58.7}, {"member": "SiF₃–N(SiH₃)₂", "note": "Associative.", "ωB97M-V": 53.9, "PBE0-D3(BJ)": 49.3, "r²SCAN-D4": 45.2, "LC-ωPBE-D3(BJ)": 47.4, "ωB97M-V in C-PCM": 63.1}], "agreement": {"margin": 4.0, "all methods": {"on_each_member's_sign": {"agree": 2, "disagree": 0}, "on_each_pair's_order": {"agree": 1, "disagree": 0}}, "PBE0-D3(BJ) against ωB97M-V": {"on_each_member's_sign": {"agree": 2, "disagree": 0}, "on_each_pair's_order": {"agree": 1, "disagree": 0}, "mean_difference": -0.85, "mean_absolute_difference_as_percent_of_the_mean_size": 8.1, "mean_absolute_difference_in_changes_between_members_as_percent_of_their_mean_size": 48.1}, "r²SCAN-D4 against ωB97M-V": {"on_each_member's_sign": {"agree": 2, "disagree": 0}, "on_each_pair's_order": {"agree": 1, "disagree": 0}, "mean_difference": -5.0, "mean_absolute_difference_as_percent_of_the_mean_size": 10.8, "mean_absolute_difference_in_changes_between_members_as_percent_of_their_mean_size": 47.4}, "LC-ωPBE-D3(BJ) against ωB97M-V": {"on_each_member's_sign": {"agree": 2, "disagree": 0}, "on_each_pair's_order": {"agree": 1, "disagree": 0}, "mean_difference": -2.75, "mean_absolute_difference_as_percent_of_the_mean_size": 8.1, "mean_absolute_difference_in_changes_between_members_as_percent_of_their_mean_size": 48.1}, "ωB97M-V in C-PCM against ωB97M-V": {"on_each_member's_sign": {"agree": 2, "disagree": 0}, "on_each_pair's_order": {"agree": 1, "disagree": 0}, "mean_difference": 14.8, "mean_absolute_difference_as_percent_of_the_mean_size": 32.1, "mean_absolute_difference_in_changes_between_members_as_percent_of_their_mean_size": 71.8}}}, {"quantity": "the path's highest free energy above the separate reactants at 25 °C, in kJ/mol", "methods_and_checks": ["Each cluster is a free molecule, whose name gives the bond that breaks after a dash, or as atoms 1 and 2 of its SMILES, and one step's rate isn't a film's etch rate. The functionals' values are def2-TZVPD single points by PySCF 2.15.1, in SMD water unless another continuum is named, on B3LYP-D4's structures, which a learned potential proposed, and with B3LYP-D4's vibrations. Any CCSD(T) is Psi4 1.11's DLPNO, with MP2's correction to the basis limit and ωB97M-V's solvation. The separate reactants are the cluster alone, and the etchant with its waters, each at 1 mol/L but for water, which is pure. Every method's barrier is along the path whose top is the lowest found by ωB97M-V, though it may start from a minimum beside that path, and every method's highest free energy is on that same path, which needn't be the lowest by the other methods. These calculations missed their check against measurements. ωB97M-V's barriers are 13 kJ/mol (17%) off on average for molecules in water, and order 49 of 53 clearly different pairs rightly, but its differences are about as far off as the measured ones are large. Against films' etch rates it's 27 kJ/mol (30%) off for Si, Ge and their compounds, and 44 (54%) too low for metals' oxides. It orders only 24 of 35 clear pairs of films rightly, and wrongly makes nitride faster than silica in dilute HF, and Ge slower than Si in H₂O₂.", "H₃O⁺ has to stay beside the bond, and one of its own few waters attacks, so its barrier is probably higher than in a bath. ", "Water's own path also runs in such a bath, so a barrier above water's doesn't mean that this etchant slows the step."], "members": [{"member": "SiF₃–NHSiH₃", "ωB97M-V": 38.3, "PBE0-D3(BJ)": 41.2, "r²SCAN-D4": 37.0, "LC-ωPBE-D3(BJ)": 39.3, "ωB97M-V in C-PCM": 58.7}, {"member": "SiF₃–N(SiH₃)₂", "ωB97M-V": 53.9, "PBE0-D3(BJ)": 49.3, "r²SCAN-D4": 45.2, "LC-ωPBE-D3(BJ)": 47.4, "ωB97M-V in C-PCM": 63.1}], "agreement": {"margin": 4.0, "all methods": {"on_each_member's_sign": {"agree": 2, "disagree": 0}, "on_each_pair's_order": {"agree": 1, "disagree": 0}}, "PBE0-D3(BJ) against ωB97M-V": {"on_each_member's_sign": {"agree": 2, "disagree": 0}, "on_each_pair's_order": {"agree": 1, "disagree": 0}, "mean_difference": -0.85, "mean_absolute_difference_as_percent_of_the_mean_size": 8.1, "mean_absolute_difference_in_changes_between_members_as_percent_of_their_mean_size": 48.1}, "r²SCAN-D4 against ωB97M-V": {"on_each_member's_sign": {"agree": 2, "disagree": 0}, "on_each_pair's_order": {"agree": 1, "disagree": 0}, "mean_difference": -5.0, "mean_absolute_difference_as_percent_of_the_mean_size": 10.8, "mean_absolute_difference_in_changes_between_members_as_percent_of_their_mean_size": 47.4}, "LC-ωPBE-D3(BJ) against ωB97M-V": {"on_each_member's_sign": {"agree": 2, "disagree": 0}, "on_each_pair's_order": {"agree": 1, "disagree": 0}, "mean_difference": -2.75, "mean_absolute_difference_as_percent_of_the_mean_size": 8.1, "mean_absolute_difference_in_changes_between_members_as_percent_of_their_mean_size": 48.1}, "ωB97M-V in C-PCM against ωB97M-V": {"on_each_member's_sign": {"agree": 2, "disagree": 0}, "on_each_pair's_order": {"agree": 1, "disagree": 0}, "mean_difference": 14.8, "mean_absolute_difference_as_percent_of_the_mean_size": 32.1, "mean_absolute_difference_in_changes_between_members_as_percent_of_their_mean_size": 71.8}}}]}